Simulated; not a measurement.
{"formula": "Sr6Se5", "space_group": "C2/m", "property": "effective masses", "method": {"name": "r²SCAN+rVV10 without spin–orbit coupling or phonons, as the bare bands' conductivity masses, averaged over each edge's carriers at 300 K", "program": "The DFT code and BoltzTraP2 26.3.1"}, "notes": ["A carrier's mass is the harmonic mean over directions.", "The distance to the next band is the least at one k-point, among the states within 0.1 eV of the edge.", "Coordinates of k are in the reciprocal axes of the conventional cell."], "caution": "Some of these results are doubtful; see the notes after them.", "values": {"electron_mass_mₑ": 0.56, "electron_masses_by_direction_mₑ": {"at 13° from [10−1]": 0.54, "at 13° from [101]": 0.56, "along b": 0.59}, "electron_density_of_states_mass_mₑ": 1.3, "effective_density_of_conduction_states_at_300_K_per_cm3": 3.6e+19, "conduction_bottom_at": "zone-boundary point k = (0, 1, 0)", "distance_to_the_next_conduction_band_eV": 0.44, "hole_mass_mₑ": 3.6, "hole_masses_by_direction_mₑ": {"at 9° from [101]": 2.1, "at 9° from [10−1]": 5.3, "along b": 6.4}, "hole_density_of_states_mass_mₑ": 8.3, "effective_density_of_valence_states_at_300_K_per_cm3": 6e+20, "valence_top_at": "near k = (0.39, 0, 0.28)", "distance_to_the_next_valence_band_eV": 2.69}, "structure": {"cell": {"a": 7.625, "b": 13.206, "c": 7.627, "beta": 109.5}, "sites": [["Sr", "4i", 0.252, 0, 0.7492], ["Sr", "8j", 0.2482, 0.3346, 0.7484], ["Se", "2a", 0, 0, 0], ["Se", "4g", 0, 0.3322, 0], ["Se", "4h", 0, 0.1665, 0.5]], "relaxed_in": "r²SCAN+rVV10", "starting_structure": "a guess, made by putting other elements into a known structure and scaling its cell"}, "ground_state": {"method": "r²SCAN+rVV10", "program": "dft", "energy_above_hull_meV_per_atom": 43, "magnetic_order": "none"}, "notes_on_the_results": {"notes": ["The gap of these bands, 0.41 eV, is well under HSE06's with spin–orbit coupling, 0.71, so their edges may be other states than the real ones, or have other shapes.", "The remaining notes are on the crystal's structure and ground state.", "In r²SCAN+rVV10, a gap as narrow as this crystal's is often half the real one, or less."], "on_the_method": {"known_error": "We have no test on bands as narrow as its holes', whose masses depend strongly on the functional, and whose real carriers often hop as small polarons."}}, "run_times": {"this_property": ["r²SCAN+rVV10 single point with band energies, 5 runs (11 atoms, 4×4×4 k-mesh): from 9 s (bands at 52 k-points) to 23 s (bands at 320 k-points) on 16 vCPUs (AMD EPYC), summing to 93 s.", "r²SCAN+rVV10 single point with band energies (11 atoms, 4×4×4 k-mesh, bands at 1 k-point): 25 s on 4 vCPUs (AMD EPYC).", "BoltzTraP2, band interpolation and Boltzmann transport (11 atoms, 3 bands, 562 irreducible k-points): 4 s on 4 vCPUs (Intel Xeon).", "Together these used 27 vCPU-minutes."]}}